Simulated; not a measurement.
{"series": "Paramagnetic defects on a site of Zr in zircon, ZrSiO₄, at the charge +1", "what_changes": "what is there (a small v is a vacancy)", "about": "These values are gathered from the members' own records, and the series may have further members that aren't given here. A pair of members is compared in the methods that have both. The methods disagree on it if two put it in opposite orders, each by more than any stated margin, and it's otherwise too close to tell if one is within that margin. Signs are counted likewise. A percentage is null where the mean size is within the margin. Agreement between methods doesn't show that they're right.", "quantities": [{"quantity": "the principal hyperfine coupling of ¹⁷O, for the shell and along the axis where it's largest in HSE06, in MHz", "methods_and_checks": ["These are calculated by DFT in VASP, in HSE06, a dielectric-dependent PBE0, r²SCAN and PBEsol, all at HSE06's static structure, with no spin–orbit coupling. Even in the hybrids, a small isotropic part can be off by tens of per cent or more for that reason, as each record's tests on radicals show. Each cell has one k-point. For the same spin density a coupling goes as 1/S. Against measured couplings, HSE06's median error in size was 7% for nuclei other than transition-metal guests' own, which passed our check, and 39% for those, which missed it: d³ and d⁵ ions were too small, and the d⁷ and d⁸ ions of Co, Ni and Cu too large."], "members": [{"member": "La_Zr, S = 1", "note": "a small coupling of Zr is rough", "HSE06": -119.0, "DD-PBE0": -120.0, "r²SCAN": -119.0, "PBEsol": -82.4}, {"member": "Y_Zr, S = 1", "note": "a small coupling of Zr is rough", "HSE06": -118.0, "DD-PBE0": -119.0, "r²SCAN": -115.0, "PBEsol": -75.7}, {"member": "v_Zr, S = 1/2", "note": "a small coupling of Zr is rough; perhaps not the lowest state", "HSE06": -303.0, "DD-PBE0": -305.0, "r²SCAN": -330.0, "PBEsol": -202.0}], "agreement": {"margin": 1.0, "all methods": {"on_each_member's_sign": {"agree": 3, "disagree": 0}, "on_each_pair's_order": {"agree": 2, "disagree": 0, "too_close_to_tell": 1}}, "DD-PBE0 against HSE06": {"on_each_member's_sign": {"agree": 3, "disagree": 0}, "on_each_pair's_order": {"agree": 2, "disagree": 0, "too_close_to_tell": 1}, "mean_difference": -1.33, "mean_absolute_difference_as_percent_of_the_mean_size": 0.7, "mean_absolute_difference_in_changes_between_members_as_percent_of_their_mean_size": 0.5}, "r²SCAN against HSE06": {"on_each_member's_sign": {"agree": 3, "disagree": 0}, "on_each_pair's_order": {"agree": 2, "disagree": 0, "too_close_to_tell": 1}, "mean_difference": -8.0, "mean_absolute_difference_as_percent_of_the_mean_size": 5.6, "mean_absolute_difference_in_changes_between_members_as_percent_of_their_mean_size": 16.2}, "PBEsol against HSE06": {"on_each_member's_sign": {"agree": 3, "disagree": 0}, "on_each_pair's_order": {"agree": 2, "disagree": 0, "too_close_to_tell": 1}, "mean_difference": 60.0, "mean_absolute_difference_as_percent_of_the_mean_size": 33.3, "mean_absolute_difference_in_changes_between_members_as_percent_of_their_mean_size": 34.8}}}, {"quantity": "the principal hyperfine coupling of ²⁹Si, for the shell and along the axis where it's largest in HSE06, in MHz", "methods_and_checks": ["These are calculated by DFT in VASP, in HSE06, a dielectric-dependent PBE0, r²SCAN and PBEsol, all at HSE06's static structure, with no spin–orbit coupling. Even in the hybrids, a small isotropic part can be off by tens of per cent or more for that reason, as each record's tests on radicals show. Each cell has one k-point. For the same spin density a coupling goes as 1/S. Against measured couplings, HSE06's median error in size was 7% for nuclei other than transition-metal guests' own, which passed our check, and 39% for those, which missed it: d³ and d⁵ ions were too small, and the d⁷ and d⁸ ions of Co, Ni and Cu too large."], "members": [{"member": "La_Zr, S = 1", "note": "a small coupling of Zr is rough", "HSE06": 13.1, "DD-PBE0": 13.2, "r²SCAN": 12.7, "PBEsol": 10.0}, {"member": "Y_Zr, S = 1", "note": "a small coupling of Zr is rough", "HSE06": 12.4, "DD-PBE0": 12.5, "r²SCAN": 11.8, "PBEsol": 8.98}, {"member": "v_Zr, S = 1/2", "note": "a small coupling of Zr is rough; perhaps not the lowest state", "HSE06": 34.3, "DD-PBE0": 34.2, "r²SCAN": 35.3, "PBEsol": 29.1}], "agreement": {"margin": 1.0, "all methods": {"on_each_member's_sign": {"agree": 3, "disagree": 0}, "on_each_pair's_order": {"agree": 2, "disagree": 0, "too_close_to_tell": 1}}, "DD-PBE0 against HSE06": {"on_each_member's_sign": {"agree": 3, "disagree": 0}, "on_each_pair's_order": {"agree": 2, "disagree": 0, "too_close_to_tell": 1}, "mean_difference": 0.0333, "mean_absolute_difference_as_percent_of_the_mean_size": 0.5, "mean_absolute_difference_in_changes_between_members_as_percent_of_their_mean_size": 0.9}, "r²SCAN against HSE06": {"on_each_member's_sign": {"agree": 3, "disagree": 0}, "on_each_pair's_order": {"agree": 2, "disagree": 0, "too_close_to_tell": 1}, "mean_difference": 0.0, "mean_absolute_difference_as_percent_of_the_mean_size": 3.3, "mean_absolute_difference_in_changes_between_members_as_percent_of_their_mean_size": 7.3}, "PBEsol against HSE06": {"on_each_member's_sign": {"agree": 3, "disagree": 0}, "on_each_pair's_order": {"agree": 2, "disagree": 0, "too_close_to_tell": 1}, "mean_difference": -3.91, "mean_absolute_difference_as_percent_of_the_mean_size": 19.6, "mean_absolute_difference_in_changes_between_members_as_percent_of_their_mean_size": 9.6}}}, {"quantity": "the principal hyperfine coupling of ⁹¹Zr, for the shell and along the axis where it's largest in HSE06, in MHz", "methods_and_checks": ["These are calculated by DFT in VASP, in HSE06, a dielectric-dependent PBE0, r²SCAN and PBEsol, all at HSE06's static structure, with no spin–orbit coupling. Even in the hybrids, a small isotropic part can be off by tens of per cent or more for that reason, as each record's tests on radicals show. Each cell has one k-point. For the same spin density a coupling goes as 1/S. Against measured couplings, HSE06's median error in size was 7% for nuclei other than transition-metal guests' own, which passed our check, and 39% for those, which missed it: d³ and d⁵ ions were too small, and the d⁷ and d⁸ ions of Co, Ni and Cu too large."], "members": [{"member": "La_Zr, S = 1", "note": "a small coupling of Zr is rough", "HSE06": 5.9, "DD-PBE0": 6.0, "r²SCAN": 4.89, "PBEsol": 3.98}, {"member": "Y_Zr, S = 1", "note": "a small coupling of Zr is rough", "HSE06": 6.44, "DD-PBE0": 5.96, "r²SCAN": 4.83, "PBEsol": 3.8}, {"member": "v_Zr, S = 1/2", "note": "a small coupling of Zr is rough; perhaps not the lowest state", "HSE06": 7.88, "DD-PBE0": 7.78, "r²SCAN": 7.73, "PBEsol": 6.94}], "agreement": {"margin": 1.0, "all methods": {"on_each_member's_sign": {"agree": 3, "disagree": 0}, "on_each_pair's_order": {"agree": 2, "disagree": 0, "too_close_to_tell": 1}}, "DD-PBE0 against HSE06": {"on_each_member's_sign": {"agree": 3, "disagree": 0}, "on_each_pair's_order": {"agree": 2, "disagree": 0, "too_close_to_tell": 1}, "mean_difference": -0.16, "mean_absolute_difference_as_percent_of_the_mean_size": 3.4, "mean_absolute_difference_in_changes_between_members_as_percent_of_their_mean_size": 29.3}, "r²SCAN against HSE06": {"on_each_member's_sign": {"agree": 3, "disagree": 0}, "on_each_pair's_order": {"agree": 2, "disagree": 0, "too_close_to_tell": 1}, "mean_difference": -0.923, "mean_absolute_difference_as_percent_of_the_mean_size": 13.7, "mean_absolute_difference_in_changes_between_members_as_percent_of_their_mean_size": 73.7}, "PBEsol against HSE06": {"on_each_member's_sign": {"agree": 3, "disagree": 0}, "on_each_pair's_order": {"agree": 2, "disagree": 0, "too_close_to_tell": 1}, "mean_difference": -1.83, "mean_absolute_difference_as_percent_of_the_mean_size": 27.2, "mean_absolute_difference_in_changes_between_members_as_percent_of_their_mean_size": 85.9}}}]}